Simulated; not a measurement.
{"material": "P2₁/c LaVO₄(001) on R-3m Sb₂Te₃(0001)", "family": "junctions of semiconductors and insulators", "design": {"substrate": "Sb2Te3", "film": "LaVO4", "fit": 1}, "method": "One abrupt interface between two stoichiometric slabs in vacuum, at 0 K, with the film strained to the substrate. Indices are on the axes of each space group's standard setting. Each crystal was relaxed beforehand in r²SCAN+rVV10 in VASP. The learned potential PET-MAD ranked its faces and endings, and with D3 chose the arrangement, and but for magnetic metals and some other magnets set the film's thinning and inner displacements and each slab's far face, which DFT holds as they are. r²SCAN+rVV10 in our DFT code (PAW, 480 eV, dipole correction) relaxed up to 6 Å on each side of the interface, and the same atoms of each slab alone, for up to three pairs of endings. The values are those of the pair with the highest work of separation less the cost of its two cuts, which is the potential's less what the bare slabs gain in DFT. Band edges are those of the unstrained bulk crystals in HSE06, plus any spin–orbit shift, lined up by the atoms' potentials in each slab's middle, and followed to the interface along any field there. The spin–orbit shifts of Sb₂Te₃ are HSE06's own, on that build. They're how far the whole zone's edges move, against the mean potential, when the coupling is turned on. The spin–orbit shifts of LaVO₄ are from r²SCAN in VASP.", "check_against_measurements": {"summary": "The valence offsets were compared with published measurements on 103 pairs, whatever face was measured, and the conduction offsets on 40, many of them derived from measured gaps. They were 0.91 and 0.93 eV off (root mean square). Half of the valence offsets were within 0.38 eV, but 19 missed by over 1 eV, and the worst by 3.9 eV. Sorted afterwards, those with a face that is said to be made neutral by a partly filled plane, or with a warning of a field, did no better than predicting no change, and those with a gap of over 6 eV were about 1.2 eV off. The work and the dipole are unchecked. About a fifth of the library was added after this comparison: most of its magnets, ordered alloys and semimetals, every crystal of over 24 atoms, and those with Pr, Nd or a noble gas.", "properties": {"valence offset": {"bar": "missed, with a mean error in a change of 0.92 eV, against a bar of 0.35 and 1.76 for predicting no change", "least_change_taken_as_resolved": "0.95 eV"}, "conduction offset": {"bar": "missed, with a mean error in a change of 0.70 eV, against a bar of 0.35 and 1.42 for predicting no change", "least_change_taken_as_resolved": "0.95 eV"}}}, "known_limit": "Our DFT code often warns that a k-mesh, which is shifted off Γ, lacks the crystal's symmetry. For 107 bulk crystals with that warning, the HSE06 gaps were within 0.1 eV of VASP's. Its effect on the slabs is untested.", "warnings": ["Nothing tests how far the two crystals would react in time, or whether this interface could be grown. Other faces, endings or oxygen contents can give very different values."], "caution": "Some of these results are doubtful; see the notes after them.", "substrate": {"formula": "Sb2Te3", "space_group": "R-3m", "lattice_lengths_A": [4.282, 4.282, 31.137], "face": "(0001)", "cells_in_the_ending": 1, "outer_planes_before_relaxing": "Te, Sb at 1.7 Å", "on_the_relaxed_bare_face": "each element's outermost atom lies at a depth of 0.0 Å for Te and 1.7 Å for Sb", "hse06_gap_eV": null, "r2scan_rvv10_gap_without_spin_orbit_coupling_eV": 0.32, "spin_orbit_coupling_included": true, "bare_ionisation_energy_eV": null, "bare_electron_affinity_eV": null}, "film": {"formula": "LaVO4", "space_group": "P2_1/c", "lattice_lengths_A": [6.707, 7.258, 8.361], "face": "(001)", "cells_in_the_ending": 1, "outer_planes_before_relaxing": "O, O₂ at 0.7 Å, LaV at 1.3 Å, LaO₂ at 1.6 Å", "on_the_relaxed_bare_face": "each element's outermost atom lies at a depth of 0.0 Å for O, 1.0 Å for V and 1.4 Å for La", "note": "The lattice lengths are the unstrained crystal's, and the bare levels the strained film's.", "hse06_gap_eV": 5.1, "r2scan_rvv10_gap_without_spin_orbit_coupling_eV": 3.9, "spin_orbit_coupling_included": true, "bare_ionisation_energy_eV": 8.71, "bare_electron_affinity_eV": 3.61}, "fit": "2 cells of LaVO₄(001) on 6 of Sb₂Te₃(0001), with [010] along [10-10], in 95.3 Å² and 234 atoms; the film is strained by +2.2% and −4.2% in the plane and +1.0% along its normal", "values": {"valence_offset_eV": null, "conduction_offset_eV": null, "work_of_separation_J_per_m2": 0.28, "shortest_distance_across_A": 3.01, "interface_dipole_eV": 0.11, "alignment": null}, "standard_errors": {}, "definitions": {"valence_offset_eV": "The film's valence edge less the substrate's.", "conduction_offset_eV": "The film's conduction edge less the substrate's.", "work_of_separation_J_per_m2": "The energy to part the interface into two relaxed slabs, with the film still strained.", "shortest_distance_across_A": "The shortest distance between an atom of the substrate and one of the film.", "interface_dipole_eV": "How far joining raises the film's levels against the substrate's, from where a common vacuum level puts them."}, "search": ["the learned potential PET-MAD, with D3's dispersion, relaxed 32 placings, and has a work of separation of 0.27 J/m² for this one", "Sb₂Te₃ ends, before relaxing and in one cell of its face, in Te, Sb at 1.7 Å", "LaVO₄ ends, before relaxing and in one cell of its face, in O, O₂ at 0.7 Å, LaV at 1.3 Å, LaO₂ at 1.6 Å"], "other_endings": [], "bonding": "shortest distance across 3.01 Å (O–Te, the film's atom first); contacts within 1.17 times their covalent radii and 0.7 Å of both atoms' shortest: none", "structure": {"cell_A": [[0.0, 7.417, 0.0], [-12.846, 0.0, 0.0], [0.0, 0.0, 64.0]], "symbols": "Te Sb Te Sb Te Te Sb Te Sb Te Te Sb Te Sb Te Te Sb Te Sb Te Te Sb Te Sb Te Te Sb Te Sb Te Te Sb Te Sb Te Te Sb Te Sb Te Te Sb Te Sb Te Te Sb Te Sb Te Te Sb Te Sb Te Te Sb Te Sb Te Te Sb Te Sb Te Te Sb Te Sb Te Te Sb Te Sb Te Te Sb Te Sb Te Te Sb Te Sb Te Te Sb Te Sb Te O O O V La O O La V O O O O O O V La O O La V O O O O O O V La O O La V O O O O O O V La O O La V O O O O O O V La O O La V O O O O O O V La O O La V O O O O O O V La O O La V O O O O O O V La O O La V O O O O O O V La O O La V O O O O O O V La O O La V O O O O O O V La O O La V O O O O O O V La O O La V O O O", "substrate_atoms": 90, "positions_from_the_learned_potential_A": [[-8.56, 0.0, 6.72], [-6.42, 1.24, 8.41], [-8.56, 2.47, 10.38], [-6.42, 3.71, 12.35], [-6.42, 1.24, 14.05], [-8.56, 2.47, 17.08], [-8.56, 0.0, 18.78], [-6.42, 1.24, 20.75], [-8.56, 2.47, 22.73], [-6.42, 3.71, 24.43], [-6.42, 1.24, 27.46], [-8.56, 2.47, 29.16], [-8.57, 7.39, 31.18], [-6.41, 1.23, 33.13], [-8.56, 2.43, 34.88], [-10.7, 3.71, 6.72], [-8.56, 4.95, 8.41], [-10.7, 6.18, 10.38], [-8.56, 7.42, 12.35], [-8.56, 4.94, 14.05], [-10.71, 6.18, 17.08], [-10.71, 3.71, 18.78], [-8.56, 4.94, 20.75], [-10.71, 6.18, 22.73], [-8.56, 7.42, 24.43], [-8.56, 4.94, 27.46], [-10.71, 6.18, 29.16], [-10.72, 3.7, 31.14], [-8.57, 4.94, 33.1], [-10.7, 6.13, 34.78], [-4.28, 0.0, 6.72], [-2.14, 1.24, 8.41], [-4.28, 2.47, 10.38], [-2.14, 3.71, 12.35], [-2.14, 1.24, 14.05], [-4.28, 2.47, 17.08], [-4.28, 0.0, 18.78], [-2.14, 1.24, 20.75], [-4.28, 2.47, 22.73], [-2.14, 3.71, 24.43], [-2.14, 1.24, 27.46], [-4.28, 2.47, 29.16], [-4.3, 0.04, 31.09], [-2.15, 1.26, 33.07], [-4.24, 2.56, 34.73], [-6.42, 3.71, 6.72], [-4.28, 4.95, 8.41], [-6.42, 6.18, 10.38], [-4.28, 7.42, 12.35], [-4.28, 4.94, 14.05], [-6.42, 6.18, 17.08], [-6.42, 3.71, 18.78], [-4.28, 4.94, 20.75], [-6.42, 6.18, 22.73], [-4.28, 7.42, 24.43], [-4.28, 4.94, 27.46], [-6.42, 6.18, 29.16], [-6.43, 3.7, 31.1], [-4.28, 4.96, 33.05], [-6.39, 6.14, 34.74], [-12.84, 0.0, 6.72], [-10.7, 1.24, 8.41], [-12.84, 2.47, 10.38], [-10.71, 3.71, 12.35], [-10.71, 1.24, 14.05], [-12.85, 2.47, 17.08], [-12.85, 0.0, 18.78], [-10.71, 1.24, 20.75], [-0.0, 2.47, 22.73], [-10.71, 3.71, 24.43], [-10.71, 1.24, 27.46], [-12.85, 2.47, 29.16], [-12.82, 0.01, 31.13], [-10.71, 1.21, 33.18], [-0.05, 2.49, 34.77], [-2.14, 3.71, 6.72], [-12.84, 4.95, 8.41], [-2.14, 6.18, 10.38], [-0.0, 7.42, 12.35], [-0.0, 4.94, 14.05], [-2.14, 6.18, 17.08], [-2.14, 3.71, 18.78], [-0.0, 4.94, 20.75], [-2.14, 6.18, 22.73], [-0.0, 7.42, 24.43], [-12.85, 4.94, 27.46], [-2.14, 6.18, 29.16], [-2.12, 3.71, 31.1], [-0.01, 4.94, 33.08], [-2.19, 6.2, 34.77], [-10.96, 2.81, 57.28], [-8.55, 4.33, 56.6], [-10.37, 6.93, 56.72], [-9.65, 3.07, 56.24], [-12.83, 3.06, 55.83], [-12.62, 5.48, 55.8], [-8.55, 1.75, 55.98], [-8.33, 6.71, 55.49], [-11.49, 6.74, 55.51], [-10.56, 3.46, 54.83], [-12.51, 0.67, 55.22], [-10.51, 6.48, 54.12], [-8.26, 4.8, 53.83], [-12.68, 3.0, 53.26], [-7.98, 0.21, 53.22], [-0.77, 4.3, 52.64], [-10.39, 4.35, 52.58], [-10.2, 1.81, 52.37], [-12.5, 5.53, 52.21], [-12.3, 0.62, 52.11], [-9.09, 0.57, 51.98], [-8.25, 3.86, 51.41], [-10.03, 6.68, 51.41], [-8.07, 1.02, 50.72], [-12.3, 2.6, 50.51], [-10.34, 4.36, 49.82], [-12.12, 7.18, 49.82], [-11.28, 3.05, 49.25], [-8.05, 2.98, 49.09], [-7.84, 5.5, 48.97], [-10.19, 1.79, 48.84], [-9.97, 6.69, 48.72], [-0.33, 6.76, 48.56], [-12.33, 3.47, 47.99], [-7.69, 0.65, 47.99], [-12.15, 6.31, 47.29], [-9.96, 4.73, 47.09], [-8.0, 2.97, 46.4], [-9.78, 0.15, 46.4], [-8.93, 4.28, 45.83], [-12.13, 4.35, 45.67], [-11.92, 1.83, 45.54], [-7.84, 5.54, 45.42], [-7.63, 0.64, 45.3], [-10.83, 0.57, 45.14], [-9.98, 3.86, 44.57], [-11.77, 6.68, 44.57], [-9.81, 1.02, 43.87], [-7.61, 2.6, 43.67], [-12.07, 4.36, 42.98], [-7.44, 7.18, 42.98], [-0.18, 3.06, 42.4], [-9.82, 3.01, 42.29], [-9.61, 5.52, 42.17], [-11.92, 1.82, 42.0], [-11.72, 6.69, 41.84], [-8.49, 6.74, 41.75], [-7.71, 3.43, 41.17], [-9.39, 0.65, 41.12], [-7.4, 6.24, 40.56], [-11.6, 4.57, 40.25], [-9.59, 2.97, 39.15], [-11.49, 0.14, 39.59], [-10.62, 4.32, 38.86], [-7.37, 4.34, 38.9], [-7.08, 1.87, 38.53], [-9.5, 5.58, 38.57], [-9.24, 0.6, 38.56], [-12.43, 0.55, 38.21], [-11.74, 4.12, 37.64], [-0.65, 6.71, 37.8], [-11.16, 0.88, 37.14], [-4.53, 2.81, 57.28], [-2.13, 4.33, 56.6], [-3.95, 6.93, 56.72], [-3.23, 3.07, 56.24], [-6.41, 3.06, 55.83], [-6.2, 5.48, 55.8], [-2.13, 1.75, 55.98], [-1.91, 6.71, 55.49], [-5.06, 6.74, 55.51], [-4.14, 3.46, 54.83], [-6.09, 0.67, 55.22], [-4.08, 6.48, 54.12], [-1.84, 4.8, 53.83], [-6.26, 3.0, 53.26], [-1.56, 0.21, 53.22], [-7.19, 4.3, 52.64], [-3.97, 4.35, 52.58], [-3.78, 1.81, 52.37], [-6.08, 5.53, 52.21], [-5.88, 0.62, 52.11], [-2.67, 0.57, 51.98], [-1.82, 3.86, 51.41], [-3.61, 6.68, 51.41], [-1.65, 1.02, 50.72], [-5.88, 2.6, 50.51], [-3.91, 4.36, 49.82], [-5.7, 7.18, 49.82], [-4.85, 3.05, 49.25], [-1.63, 2.98, 49.09], [-1.41, 5.5, 48.97], [-3.77, 1.79, 48.84], [-3.55, 6.69, 48.72], [-6.75, 6.76, 48.56], [-5.91, 3.47, 47.99], [-1.27, 0.65, 47.99], [-5.73, 6.31, 47.29], [-3.53, 4.73, 47.09], [-1.58, 2.97, 46.4], [-3.36, 0.15, 46.4], [-2.51, 4.28, 45.83], [-5.71, 4.35, 45.67], [-5.5, 1.83, 45.54], [-1.42, 5.54, 45.42], [-1.21, 0.64, 45.3], [-4.41, 0.57, 45.14], [-3.56, 3.86, 44.57], [-5.35, 6.68, 44.57], [-3.38, 1.02, 43.87], [-1.19, 2.6, 43.67], [-5.65, 4.36, 42.98], [-1.01, 7.18, 42.98], [-6.6, 3.05, 42.41], [-3.4, 3.01, 42.29], [-3.18, 5.53, 42.17], [-5.49, 1.81, 42.01], [-5.29, 6.68, 41.86], [-2.07, 6.75, 41.75], [-1.3, 3.44, 41.16], [-2.98, 0.66, 41.13], [-1.0, 6.27, 40.53], [-5.15, 4.52, 40.24], [-3.17, 2.93, 39.06], [-5.07, 0.12, 39.61], [-4.2, 4.29, 38.83], [-0.94, 4.33, 38.89], [-0.69, 1.86, 38.52], [-3.05, 5.54, 38.56], [-2.82, 0.54, 38.57], [-6.02, 0.53, 38.24], [-5.34, 4.14, 37.63], [-7.14, 6.72, 37.86], [-4.76, 0.75, 37.14]], "relaxed_positions_A": [[-8.56, 0.0, 6.72], [-6.42, 1.24, 8.41], [-8.56, 2.47, 10.38], [-6.42, 3.71, 12.35], [-6.42, 1.24, 14.05], [-8.56, 2.47, 17.08], [-8.56, 0.0, 18.78], [-6.42, 1.24, 20.75], [-8.56, 2.47, 22.73], [-6.42, 3.71, 24.43], [-6.42, 1.24, 27.46], [-8.56, 2.47, 29.16], [-8.57, 7.4, 31.21], [-6.4, 1.22, 33.15], [-8.54, 2.42, 34.91], [-10.7, 3.71, 6.72], [-8.56, 4.95, 8.41], [-10.7, 6.18, 10.38], [-8.56, 7.42, 12.35], [-8.56, 4.94, 14.05], [-10.71, 6.18, 17.08], [-10.71, 3.71, 18.78], [-8.56, 4.94, 20.75], [-10.71, 6.18, 22.73], [-8.56, 7.42, 24.43], [-8.56, 4.94, 27.46], [-10.71, 6.18, 29.16], [-10.72, 3.69, 31.16], [-8.56, 4.95, 33.11], [-10.68, 6.11, 34.82], [-4.28, 0.0, 6.72], [-2.14, 1.24, 8.41], [-4.28, 2.47, 10.38], [-2.14, 3.71, 12.35], [-2.14, 1.24, 14.05], [-4.28, 2.47, 17.08], [-4.28, 0.0, 18.78], [-2.14, 1.24, 20.75], [-4.28, 2.47, 22.73], [-2.14, 3.71, 24.43], [-2.14, 1.24, 27.46], [-4.28, 2.47, 29.16], [-4.3, 0.03, 31.11], [-2.15, 1.28, 33.1], [-4.23, 2.55, 34.78], [-6.42, 3.71, 6.72], [-4.28, 4.95, 8.41], [-6.42, 6.18, 10.38], [-4.28, 7.42, 12.35], [-4.28, 4.94, 14.05], [-6.42, 6.18, 17.08], [-6.42, 3.71, 18.78], [-4.28, 4.94, 20.75], [-6.42, 6.18, 22.73], [-4.28, 7.42, 24.43], [-4.28, 4.94, 27.46], [-6.42, 6.18, 29.16], [-6.43, 3.7, 31.12], [-4.27, 4.95, 33.09], [-6.4, 6.13, 34.77], [-12.84, 0.0, 6.72], [-10.7, 1.24, 8.41], [-12.84, 2.47, 10.38], [-10.71, 3.71, 12.35], [-10.71, 1.24, 14.05], [-12.85, 2.47, 17.08], [-12.85, 0.0, 18.78], [-10.71, 1.24, 20.75], [0.0, 2.47, 22.73], [-10.71, 3.71, 24.43], [-10.71, 1.24, 27.46], [-12.85, 2.47, 29.16], [-12.82, 0.0, 31.15], [-10.71, 1.2, 33.2], [-0.07, 2.48, 34.82], [-2.14, 3.71, 6.72], [-12.84, 4.95, 8.41], [-2.14, 6.18, 10.38], [0.0, 7.42, 12.35], [0.0, 4.94, 14.05], [-2.14, 6.18, 17.08], [-2.14, 3.71, 18.78], [0.0, 4.94, 20.75], [-2.14, 6.18, 22.73], [0.0, 7.42, 24.43], [-12.85, 4.94, 27.46], [-2.14, 6.18, 29.16], [-2.12, 3.71, 31.12], [-0.0, 4.93, 33.11], [-2.18, 6.18, 34.81], [-10.95, 2.81, 57.28], [-8.55, 4.33, 56.6], [-10.37, 6.93, 56.72], [-9.65, 3.07, 56.24], [-12.83, 3.06, 55.83], [-12.62, 5.48, 55.79], [-8.55, 1.75, 55.98], [-8.32, 6.71, 55.49], [-11.48, 6.74, 55.5], [-10.55, 3.46, 54.83], [-12.51, 0.67, 55.21], [-10.5, 6.48, 54.12], [-8.26, 4.8, 53.83], [-12.68, 3.0, 53.26], [-7.98, 0.21, 53.22], [-0.76, 4.3, 52.63], [-10.38, 4.35, 52.58], [-10.19, 1.81, 52.37], [-12.5, 5.53, 52.2], [-12.29, 0.62, 52.11], [-9.09, 0.57, 51.98], [-8.24, 3.86, 51.41], [-10.03, 6.68, 51.41], [-8.06, 1.02, 50.72], [-12.3, 2.6, 50.51], [-10.33, 4.36, 49.82], [-12.12, 7.18, 49.82], [-11.27, 3.05, 49.25], [-8.05, 2.98, 49.09], [-7.83, 5.5, 48.97], [-10.19, 1.79, 48.84], [-9.97, 6.69, 48.72], [-0.32, 6.76, 48.56], [-12.32, 3.47, 47.99], [-7.69, 0.65, 47.99], [-12.15, 6.31, 47.29], [-9.95, 4.73, 47.09], [-8.0, 2.97, 46.4], [-9.78, 0.15, 46.4], [-8.93, 4.28, 45.83], [-12.13, 4.35, 45.67], [-11.91, 1.83, 45.54], [-7.84, 5.54, 45.42], [-7.63, 0.64, 45.3], [-10.83, 0.57, 45.14], [-9.98, 3.86, 44.56], [-11.76, 6.68, 44.57], [-9.8, 1.02, 43.87], [-7.61, 2.6, 43.67], [-12.07, 4.36, 42.97], [-7.43, 7.18, 42.98], [-0.18, 3.06, 42.4], [-9.81, 3.01, 42.26], [-9.61, 5.52, 42.17], [-11.92, 1.81, 42.0], [-11.72, 6.68, 41.82], [-8.49, 6.75, 41.74], [-7.71, 3.44, 41.16], [-9.39, 0.65, 41.12], [-7.41, 6.22, 40.56], [-11.61, 4.55, 40.25], [-9.59, 2.95, 39.15], [-11.49, 0.13, 39.58], [-10.63, 4.3, 38.86], [-7.37, 4.32, 38.88], [-7.09, 1.86, 38.53], [-9.5, 5.57, 38.58], [-9.26, 0.59, 38.52], [-12.44, 0.55, 38.21], [-11.75, 4.11, 37.64], [-0.65, 6.69, 37.81], [-11.18, 0.89, 37.14], [-4.53, 2.81, 57.28], [-2.13, 4.33, 56.6], [-3.94, 6.93, 56.72], [-3.22, 3.07, 56.24], [-6.41, 3.06, 55.83], [-6.2, 5.48, 55.79], [-2.12, 1.75, 55.98], [-1.9, 6.71, 55.49], [-5.06, 6.74, 55.5], [-4.13, 3.46, 54.83], [-6.08, 0.67, 55.21], [-4.08, 6.48, 54.12], [-1.84, 4.8, 53.83], [-6.26, 3.0, 53.26], [-1.55, 0.21, 53.22], [-7.18, 4.3, 52.63], [-3.96, 4.35, 52.58], [-3.77, 1.81, 52.37], [-6.07, 5.53, 52.2], [-5.87, 0.62, 52.11], [-2.66, 0.57, 51.98], [-1.82, 3.86, 51.41], [-3.6, 6.68, 51.41], [-1.64, 1.02, 50.72], [-5.87, 2.6, 50.51], [-3.91, 4.36, 49.82], [-5.7, 7.18, 49.82], [-4.85, 3.05, 49.25], [-1.63, 2.98, 49.09], [-1.41, 5.5, 48.97], [-3.76, 1.79, 48.84], [-3.55, 6.69, 48.72], [-6.74, 6.76, 48.56], [-5.9, 3.47, 47.99], [-1.26, 0.65, 47.99], [-5.72, 6.31, 47.29], [-3.53, 4.73, 47.09], [-1.57, 2.97, 46.4], [-3.35, 0.15, 46.4], [-2.51, 4.28, 45.83], [-5.7, 4.35, 45.67], [-5.49, 1.83, 45.54], [-1.42, 5.54, 45.42], [-1.2, 0.64, 45.3], [-4.4, 0.57, 45.14], [-3.55, 3.86, 44.56], [-5.34, 6.68, 44.57], [-3.38, 1.02, 43.87], [-1.19, 2.6, 43.67], [-5.64, 4.36, 42.97], [-1.01, 7.18, 42.98], [-6.6, 3.05, 42.4], [-3.4, 3.01, 42.26], [-3.18, 5.53, 42.17], [-5.49, 1.81, 42.01], [-5.3, 6.67, 41.84], [-2.07, 6.75, 41.74], [-1.29, 3.44, 41.16], [-2.97, 0.66, 41.12], [-1.0, 6.25, 40.53], [-5.16, 4.5, 40.26], [-3.18, 2.92, 39.07], [-5.08, 0.11, 39.6], [-4.21, 4.28, 38.85], [-0.94, 4.32, 38.86], [-0.7, 1.85, 38.53], [-3.06, 5.54, 38.6], [-2.83, 0.54, 38.53], [-6.02, 0.52, 38.24], [-5.34, 4.14, 37.64], [-7.14, 6.7, 37.86], [-4.77, 0.76, 37.14]], "largest_force_eV_per_A": 0.057}, "notes_on_the_results": {"warnings": ["Over the whole zone, and with spin–orbit coupling, HSE06 leaves Sb₂Te₃ next to no gap, so it has no band edges to line up."], "why_null": "Values of hse06_gap_eV, bare_ionisation_energy_eV, bare_electron_affinity_eV, valence_offset_eV, conduction_offset_eV and alignment that aren't known to be sound are left out."}, "run_times": ["structure search with the learned potential PET-MAD and D3 (234 atoms): 472 s on 16 vCPUs (AMD EPYC).", "r²SCAN+rVV10 potentials and edges of a bulk crystal in our DFT code, 2 runs (5 to 24 atoms): 5 to 20 s each on 16 vCPUs (AMD EPYC).", "HSE06 band edges of a bulk crystal in our DFT code (5 atoms): 10 s on 16 vCPUs (AMD EPYC).", "HSE06 band edges of a bulk crystal in our DFT code (24 atoms): 9 s on 60 vCPUs (AMD EPYC).", "r²SCAN+rVV10 relaxation of a slab in our DFT code, 3 runs (90 to 234 atoms): 88 to 2,448 s each on 16 vCPUs (Intel Xeon).", "r²SCAN+rVV10 single point of a slab in our DFT code, 3 runs (90 to 234 atoms): 110 to 985 s each on 16 vCPUs (Intel Xeon).", "HSE06 band edges of Sb₂Te₃, at listed points and over the zone, in our DFT code (5 atoms): 10 s on 16 vCPUs (AMD EPYC).", "HSE06 band edges of Sb₂Te₃ over the zone, without and with spin–orbit coupling, each started from r²SCAN, in our DFT code (5 atoms): 398 s on 16 vCPUs (Intel Xeon).", "HSE06 band edges of LaVO₄, at listed points and over the zone, in our DFT code (24 atoms): 24 s on 16 vCPUs (AMD EPYC)."]}